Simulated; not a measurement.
{"property": "nucleation of a metal on a surface: a small cluster, flat against heaped", "metal": "Bi", "atoms": 4, "substrate": "Cu(100)", "series": ["Bi clusters on Cu(100), by the number of atoms", "Clusters of 4 atoms on Cu(100), by the metal", "Clusters of 4 Bi atoms, by the substrate"], "slab": "The slab was cut from the bulk crystal, and its lowest 32 atoms are held. Its cell has 80 atoms.", "method": "Plane-wave PAW DFT, with a dipole correction, a 3×3 k-mesh and 0.15 eV of Gaussian smearing, from which the energies are extrapolated to none. r²SCAN+rVV10 (cutoff 450 eV) chose the structures. RPBE (420 eV) and PBEsol (420 eV) relaxed those again wherever they give a value, with no wider search. Each of these has its own lattice constant. In the DFT code each final energy had a search for lower electronic states with collinear spins, which doesn't try every magnetic order. There is no spin–orbit, zero-point or thermal term, and no vibrations were calculated. The free atom is in each method's lowest state, which needn't be the real atom's.", "search": "The learned potentials PET-MAD-S v1.6.0 and PET-OMat-S v1.0.0 (with D3) relaxed 256 random, grown and altered starts, and any that split or came within 4.3 Å of its periodic image was dropped. r²SCAN+rVV10 at 450 eV on a 2×2 k-mesh shifted off Γ began to relax 9 of their low structures, and went on with 6, of which 1 had the full settings. A potential also chose some of the relaxations' steps, but every structure here ends on DFT's own forces (at most 0.06 eV/Å, or 0.08 in the other relaxed methods).", "definitions": "A cluster is heaped if an atom sits on top of others, or stands over 1.2 Å above one and clearly further from the slab, so an upright one counts. Any other is called flat, and can be tilted, puckered or even three-dimensional. Either may be a saddle. One under which a bond of the slab has parted counts apart, as reacted. Reactions, alloying and defects weren't searched for. But for their difference, the energies are of the lower of flat and heaped, and a positive binding is a gain.", "known_errors": "This method missed our own marks against measurements. In r²SCAN+rVV10, dimers' binding on metals had a median error of 47% (0.09 eV; always guessing the measured median gives 34%), too strong in 6 of 14, with the right sign in 10 of 11 changes over 0.1 eV. Lone atoms' binding, nearly all on metals, had a median error of 26% (0.53 eV; always guessing the measured median gives 15%), too strong in 21 of 26, with the right sign in 48 of 62 changes over 0.1 eV. Whether the flat cluster of six is the lower gave the observed wetting in 50 of 59 pairs, and wrongly said 'wets' in 9 and 'does not wet' in 0, while guessing that metals alone are wetted gets 50. No nitride, silica or passivated face was among these. A search of twice the effort from another seed, on 25 random pairs of this sort, ended over 0.1 eV lower for 8 of 129 structures and as much higher for 1 (by at most 1.2 eV, or 11% of that one's binding against free atoms). It found 6 forms that the first hadn't, and missed 3. With a denser mesh (and a metal one layer thicker) or a wider sheet, the binding per atom of 12 clusters of four against free atoms moved by at most 0.09 eV (2%). Heaped less flat moved by at most 0.11 eV (10% of its mean size), but for one case whose new search missed the lowest heap, by 2.0 eV.", "energies_eV": {"binding per atom, against lone adatoms": {"r²SCAN+rVV10": 0.11, "RPBE": 0.14, "PBEsol": 0.15}, "binding of the last atom, against a lone adatom": {"r²SCAN+rVV10": 0.22, "RPBE": 0.31, "PBEsol": 0.32}, "binding per atom, against free atoms": {"r²SCAN+rVV10": 3.5, "RPBE": 2.81, "PBEsol": 3.82}, "binding against two clusters, of 2 and 2 atoms": {"r²SCAN+rVV10": 0.07, "RPBE": 0.13, "PBEsol": 0.15}}, "agreement_on_the_sign": {"binding per atom, against lone adatoms": "all 3 methods agree"}, "forms_not_found": {"heaped": "Of the heaped structures that r²SCAN+rVV10 followed, 2 became flat."}, "structures_in_r²SCAN+rVV10": {"surface_cell_ang": [[10.07, 0.0], [0.0, 10.07]], "flat": {"shape": "planar", "raised_atoms": 0, "distances_between_neighbours_ang": [3.16, 3.16, 3.16, 3.16], "each_atom's_nearest_in_the_slab_ang": ["Cu 2.61, Cu 2.81, Cu 2.81, Cu 2.99", "Cu 2.61, Cu 2.81, Cu 2.81, Cu 2.99", "Cu 2.61, Cu 2.81, Cu 2.81, Cu 2.99", "Cu 2.61, Cu 2.81, Cu 2.81, Cu 2.99"], "heights_over_the_clean_slab's_highest_atom_but_H_ang": [2.21, 2.21, 2.21, 2.21], "largest_move_of_a_slab_atom_but_H_ang": 0.22, "bader_charge_e": 0.36, "atoms'_Hirshfeld_moments_muB": [0.0, 0.0, 0.0, 0.0], "moment_of_the_cell_muB": 0.0, "work_function_eV": 4.04, "binding_within_the_cluster_lifted_off_and_frozen_eV": 5.67, "binding_of_that_frozen_cluster_to_the_slab_eV": 8.31, "distance_to_its_periodic_image_ang": 6.9, "atoms_from_its_middle_ang": ["Bi 1.58 1.58 0.00", "Bi -1.58 1.58 0.00", "Bi 1.58 -1.58 0.00", "Bi -1.58 -1.58 0.00"], "nearest_slab_atoms_ang": ["Cu -2.56 2.56 -2.22", "Cu 2.56 -2.56 -2.21", "Cu -2.56 -2.56 -2.21", "Cu 2.56 2.56 -2.21", "Cu 0.00 -2.54 -2.12", "Cu 0.00 2.54 -2.11", "Cu -2.54 0.00 -2.11", "Cu 2.54 0.00 -2.12", "Cu 0.00 0.00 -1.99"]}}, "lone_adatom": {"binding_against_the_free_atom_eV": {"r²SCAN+rVV10": 3.38, "RPBE": 2.67, "PBEsol": 3.66}, "in_r²SCAN+rVV10": {"each_atom's_nearest_in_the_slab_ang": ["Cu 2.63, Cu 2.63, Cu 2.63, Cu 2.63"], "heights_over_the_clean_slab's_highest_atom_but_H_ang": [1.93], "largest_move_of_a_slab_atom_but_H_ang": 0.07, "bader_charge_e": 0.07, "atoms'_Hirshfeld_moments_muB": [0.0], "moment_of_the_cell_muB": 0.0, "work_function_eV": 4.51}}, "free_atom's_unpaired_electrons": {"r²SCAN+rVV10": 3.0, "RPBE": 3.0, "PBEsol": 3.0}, "clean_slab_in_r²SCAN+rVV10": {"work_function_eV": 4.6}, "other_runs": "Those of the lone adatom, the clean slab and the other references are in this pair's record of two atoms, and each smaller cluster's in its own.", "run_times": ["search for a cluster's structures on the learned potential PET-MAD-S v1.6.0 (84 atoms): 780 s on 8 vCPUs (AMD EPYC).", "search for a cluster's structures on the learned potential PET-OMat-S v1.0.0 (84 atoms): 293 s on 8 vCPUs (AMD EPYC).", "r²SCAN+rVV10 points of a first look at a cluster (first steps chosen on PET-MAD-S v1.6.0, corrected to them), in the DFT code, 6 runs (84 atoms): 106 to 230 s each on 8 vCPUs (AMD EPYC 9755, Intel Xeon).", "r²SCAN+rVV10 points of a first look at a cluster (first steps chosen on PET-OMat-S v1.0.0, corrected to them), in the DFT code, 3 runs (84 atoms): 108 to 225 s each on 8 vCPUs (AMD EPYC 9755, Intel Xeon).", "r²SCAN+rVV10 points that relax a cluster (first steps chosen on PET-MAD-S v1.6.0, corrected to them), in the DFT code (84 atoms): 359 s on 8 vCPUs (Intel Xeon).", "r²SCAN+rVV10 points that relax a cluster (first steps chosen on PET-OMat-S v1.0.0, corrected to them), in the DFT code (84 atoms): 1,304 s on 8 vCPUs (AMD EPYC 9755).", "r²SCAN+rVV10 points that relax a cluster, with the search for lower states (first steps chosen on PET-MAD-S v1.6.0, corrected to them), in the DFT code (84 atoms): 871 s on 16 vCPUs (Intel Xeon 6975P-C).", "RPBE points that relax a cluster, with the search for lower states (first steps chosen on PET-MAD-S v1.6.0, corrected to them), in the DFT code (84 atoms): 639 s on 16 vCPUs (Intel Xeon).", "PBEsol points that relax a cluster, with the search for lower states (first steps chosen on PET-MAD-S v1.6.0, corrected to them), in the DFT code (84 atoms): 832 s on 16 vCPUs (Intel Xeon).", "r²SCAN+rVV10 single points of a cluster lifted off its slab, with the search for lower states, in the DFT code (4 atoms): 291 s on 8 vCPUs (AMD EPYC 9755)."]}